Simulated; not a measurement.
{"title": "Ordered monolayers of R–SH (R = undec-10-enyl) on bare Al(111)", "method": "Plane-wave PAW DFT in VASP 6.6.1, at 0 K with no vibrations. rev-vdW-DF2 relaxed the structures, and r²SCAN+rVV10, optB88-vdW and BEEF-vdW are single points on those. The three vdW-DFs use VASP's recommended PAW datasets at 500 eV, and r²SCAN+rVV10 harder ones at 600 eV. The single points have real-space projectors, a dipole correction and on a metal a finer mesh of k-points than the relaxations. Smearing is Gaussian, of 0.15 eV on a metal and otherwise 0.03, and energies are extrapolated to none. At each density, rigid molecules with extended chains were packed from random starts, the learned potential PET-MAD-S with D3 relaxed and varied the best of those, and DFT relaxed the lowest few. The free molecule is the lowest of up to four conformers, with its chain extended.", "known_errors": "This kind of calculation missed our marks against measured monolayers, each of which was compared at its measured density, or else at the one with the lowest energy per molecule. For 33 layers the change of work function was off by 0.5 to 0.6 eV (69 to 87%, by the functional), mostly too negative, which is about as poor as guessing one value. Only 8 of those were measured from a clean face, and there rev-vdW-DF2 was off by 0.4 eV (56%). The tilts of 22 were off by 23° (109%), mostly too large. The thicknesses of 13 were off by 18%, and the densities of 18 by 19%, both mostly too small. The energies are unchecked. A second, harder search of 55 random layers found a packing over 0.1 eV lower for 3 of them, by up to 0.3 eV (16%). It moved their changes of work function, which depend strongly on the packing, by about 0.14 eV (12%) on average, and by up to 1.6 eV. Finer k-points moved 16 layers' energies by at most 0.02 eV (0.3% on average). The layer is a perfect crystal with at most three molecules in its cell, on a flat face. So small a cell can space the heads unevenly, which overstates a layer's crowding. A real layer has disordered chains, domains and pinholes, and may rebuild the face, as thiolates do on Cu, Ag and Au by binding adatoms. The search started from the stated form of the head, with acidic protons free to move, so another form may be lower. No barrier to forming the layer, or to its falling apart, was calculated. The energies leave out the entropy that a gas loses on binding, and any solvent, so they don't by themselves say which density forms. ", "face": {"name": "bare Al(111)", "made": "The slab was cut from the bulk crystal, with 4 atomic layers. The lowest 2 are held at the bulk's places. It keeps the lattice constants of r²SCAN+rVV10, and was relaxed again in each layer's own cell.", "known_error": "This slab is thin: in single points with six more planes, three layers bound 0.05 to 0.14 eV (3 to 4%) more weakly, and their changes of work function were up to 0.1 eV (8%) more negative."}, "molecule": {"formula": "C₁₁H₂₂S", "smiles": "SCCCCCCCCCC=C", "R": "undec-10-enyl"}, "equation": "R–SH → RS* + ½ H₂", "notation": "* marks what is on the face, and a negative energy is downhill from the clean face and the gas. A tilt is from the face's normal, and the thickness runs from the clean face's highest atom to each molecule's highest, both other than H, and is averaged over the cell's molecules. The change of work function is that of the vacuum level over the face, against that under the slab.", "layers": [{"molecules_per_nm²": 4.84, "area_per_molecule_Å²": 20.7, "molecules_in_the_cell": 1, "k_points": "10×10", "energy_of_the_equation_per_molecule_eV": {"rev-vdW-DF2": -1.95, "r²SCAN+rVV10": -1.89, "optB88-vdW": -2.35, "BEEF-vdW": -1.54}, "energy_per_area_in_rev-vdW-DF2_eV_per_nm²": -9.4, "change_of_work_function_eV": {"rev-vdW-DF2": -0.64, "r²SCAN+rVV10": -0.72, "optB88-vdW": -0.59, "BEEF-vdW": -0.56}, "work_function_of_the_clean_slab_eV": {"rev-vdW-DF2": 4.32, "r²SCAN+rVV10": 4.21, "optB88-vdW": 4.26, "BEEF-vdW": 4.32}, "tilt_of_each_tail_degrees": [34], "thickness_Å": 13.6, "gauche_bonds_within_the_cell's_tails": 0, "each_molecule's_bonds_to_the_face_Å": ["S–Al 2.45, S–Al 2.45"], "packings_relaxed_with_the_potential": 53, "DFT's_other_packings_above_it_eV_per_molecule": [0.01, 0.01]}, {"molecules_per_nm²": 4.15, "area_per_molecule_Å²": 24.1, "molecules_in_the_cell": 2, "k_points": "4×9", "energy_of_the_equation_per_molecule_eV": {"rev-vdW-DF2": -2.04, "r²SCAN+rVV10": -1.98, "optB88-vdW": -2.42, "BEEF-vdW": -1.69}, "energy_per_area_in_rev-vdW-DF2_eV_per_nm²": -8.5, "change_of_work_function_eV": {"rev-vdW-DF2": -0.52, "r²SCAN+rVV10": -0.6, "optB88-vdW": -0.47, "BEEF-vdW": -0.45}, "work_function_of_the_clean_slab_eV": {"rev-vdW-DF2": 4.23, "r²SCAN+rVV10": 4.15, "optB88-vdW": 4.21, "BEEF-vdW": 4.27}, "tilt_of_each_tail_degrees": [43, 42], "thickness_Å": 12.4, "gauche_bonds_within_the_cell's_tails": 0, "each_molecule's_bonds_to_the_face_Å": ["S–Al 2.44, S–Al 2.44", "S–Al 2.43, S–Al 2.53"], "packings_relaxed_with_the_potential": 80, "DFT's_other_packings_above_it_eV_per_molecule": [0.11, 0.14]}, {"molecules_per_nm²": 3.63, "area_per_molecule_Å²": 27.6, "molecules_in_the_cell": 1, "k_points": "8×8", "energy_of_the_equation_per_molecule_eV": {"rev-vdW-DF2": -2.06, "r²SCAN+rVV10": -2.03, "optB88-vdW": -2.42, "BEEF-vdW": -1.75}, "energy_per_area_in_rev-vdW-DF2_eV_per_nm²": -7.5, "change_of_work_function_eV": {"rev-vdW-DF2": -0.58, "r²SCAN+rVV10": -0.65, "optB88-vdW": -0.53, "BEEF-vdW": -0.51}, "work_function_of_the_clean_slab_eV": {"rev-vdW-DF2": 4.27, "r²SCAN+rVV10": 4.17, "optB88-vdW": 4.23, "BEEF-vdW": 4.28}, "tilt_of_each_tail_degrees": [50], "thickness_Å": 11.0, "gauche_bonds_within_the_cell's_tails": 0, "each_molecule's_bonds_to_the_face_Å": ["S–Al 2.44, S–Al 2.45"], "packings_relaxed_with_the_potential": 69, "DFT's_other_packings_above_it_eV_per_molecule": [0.05, 0.14]}], "between_the_densities": {"molecules_per_nm²_with_the_lowest_energy_per_molecule": {"rev-vdW-DF2": 3.63, "r²SCAN+rVV10": 3.63, "optB88-vdW": 4.15, "BEEF-vdW": 3.63}, "one_density_is_within_0.05_eV_of_the_lowest_in_every_method": true, "energy_of_each_added_molecule_eV": {"from 3.63 to 4.15 per nm²": {"rev-vdW-DF2": -1.9, "r²SCAN+rVV10": -1.6, "optB88-vdW": -2.4, "BEEF-vdW": -1.3}, "from 4.15 to 4.84 per nm²": {"rev-vdW-DF2": -1.4, "r²SCAN+rVV10": -1.4, "optB88-vdW": -1.9, "BEEF-vdW": -0.6}}, "note": "An added molecule's energy is a small difference between two layers, which magnifies their errors several times."}, "structure_of_one_layer": {"molecules_per_nm²": 4.84, "cell_Å": [[-4.23, -2.442, 0.0], [0.0, -4.885, 0.0], [0.0, 0.0, 42.0]], "atoms_Å": ["Al -2.82 -3.26 1.00 held", "Al -1.41 -4.07 3.30 held", "Al 0.03 0.03 5.92", "Al -3.00 -3.39 8.32", "Al -1.41 -0.81 1.00 held", "Al 0.00 -1.63 3.30 held", "Al -2.85 -4.85 5.66", "Al -1.62 -0.92 7.90", "Al 0.00 -3.26 1.00 held", "Al -2.82 -1.63 3.30 held", "Al -1.41 -2.47 5.66", "Al -0.23 -3.34 8.32", "S -3.59 -6.95 10.30", "C -4.83 -7.89 11.28", "C -4.26 -8.33 12.62", "C -5.22 -9.24 13.38", "C -4.69 -9.69 14.74", "C -5.64 -10.63 15.48", "C -5.10 -11.08 16.84", "C -6.06 -11.99 17.60", "C -5.51 -12.43 18.96", "C -6.52 -13.23 19.79", "C -6.00 -13.63 21.14", "C -6.21 -14.81 21.73", "H -5.72 -7.25 11.40", "H -5.13 -8.77 10.69", "H -3.31 -8.87 12.45", "H -4.01 -7.44 13.24", "H -6.19 -8.73 13.51", "H -5.44 -10.13 12.75", "H -3.71 -10.19 14.60", "H -4.49 -8.80 15.37", "H -5.84 -11.52 14.85", "H -6.62 -10.13 15.61", "H -4.13 -11.60 16.70", "H -4.88 -10.19 17.46", "H -7.02 -11.46 17.75", "H -6.30 -12.88 16.99", "H -5.19 -11.55 19.53", "H -4.60 -13.04 18.81", "H -7.43 -12.59 19.93", "H -6.87 -14.12 19.24", "H -5.40 -12.87 21.66", "H -6.81 -15.59 21.24", "H -5.81 -15.03 22.72"]}, "run_times": ["rev-vdW-DF2 relaxation of a molecule in VASP, with the learned potential PET-MAD-S choosing the steps, 4 runs (34 atoms): 273 to 756 s each on 32 vCPUs (AMD EPYC).", "single points of a molecule in VASP, in rev-vdW-DF2, optB88-vdW, BEEF-vdW (34 atoms): 406 s on 32 vCPUs (AMD EPYC).", "single points of a molecule in VASP, in r²SCAN+rVV10 (34 atoms): 473 s on 32 vCPUs (Intel Xeon).", "rev-vdW-DF2 relaxation of a molecule in VASP, with the learned potential PET-MAD-S choosing the steps (2 atoms): 160 s on 8 vCPUs (AMD EPYC).", "single points of a molecule in VASP, in rev-vdW-DF2, optB88-vdW, BEEF-vdW (2 atoms): 206 s on 8 vCPUs (AMD EPYC).", "single points of a molecule in VASP, in r²SCAN+rVV10 (2 atoms): 183 s on 8 vCPUs (AMD EPYC).", "search over packings with the learned potential PET-MAD-S and D3, 2 runs (45 to 49 atoms): 120 to 220 s each on 16 vCPUs (Intel Xeon).", "rev-vdW-DF2 relaxation in VASP, with the learned potential PET-MAD-S choosing the steps, 13 runs (12 to 49 atoms): 461 to 3,749 s each on 16 vCPUs (AMD EPYC, Intel Xeon).", "single points in VASP, in rev-vdW-DF2, optB88-vdW, BEEF-vdW, 7 runs (12 to 49 atoms): 534 to 2,328 s each on 16 vCPUs (AMD EPYC, Intel Xeon).", "single points in VASP, in r²SCAN+rVV10, 6 runs (12 to 94 atoms): 706 to 3,567 s each on 32 vCPUs (AMD EPYC, Intel Xeon).", "single points in VASP, in rev-vdW-DF2, with spin, 2 runs (45 to 49 atoms): 536 to 548 s each on 16 vCPUs (AMD EPYC, Intel Xeon).", "search over packings with the learned potential PET-MAD-S and D3 (94 atoms): 498 s on 32 vCPUs (Intel Xeon).", "rev-vdW-DF2 relaxation in VASP, with the learned potential PET-MAD-S choosing the steps, 3 runs (94 atoms): 1,126 to 3,872 s each on 32 vCPUs (AMD EPYC, Intel Xeon).", "single points in VASP, in rev-vdW-DF2, optB88-vdW, BEEF-vdW (94 atoms): 2,406 s on 32 vCPUs (AMD EPYC).", "single points in VASP, in rev-vdW-DF2, with spin (94 atoms): 476 s on 32 vCPUs (AMD EPYC)."]}